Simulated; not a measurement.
{"formula": "Lu(NO3)(OH)2", "space_group": "P2_1", "property": "orbital make-up of the electronic states", "method": {"name": "r²SCAN+rVV10, with Löwdin's projections of the states", "program": "our DFT code", "known_error": "In our tests on 61 crystals, our DFT code and VASP agreed within 0.05 eV on a centre and 1 point on a share nine times in ten, but another choice of orbitals often changes a share by 10 to 60% of itself, and typically moves a centre by 0.1 eV, or by 0.3 for an early metal's d and 0.7 for a metal's p."}, "notes": ["Our DFT code projects the states on free atoms' orbitals, made orthogonal by Löwdin's method, and our own script averages over energy, so counts and shares are approximate.", "A shell's centre is the mean energy of the middle 80% of its filled states, over all its element's atoms, and its marks are the means around their 10% and 90% points. Its count includes its share of the bonds, so a formally empty shell has one too.", "What a shell has below the lowest energy that is counted, as in the 2s bands of N, O and F, is left out, so its count can be short.", "Energies are from the valence-band top, and states are counted down to −12 eV. A shell may have gaps between its marks, so its centre is a mean and needn't be a level. Weight in a distant band can pull a mark far out, and the centre too.", "The shares of the highest filled and the lowest empty state are means over any states that are degenerate with them. Those within 0.3 eV can differ, since a flatter band nearby can outweigh that state.", "The rest of the states lies in shells that aren't named, such as most elements' outer s, or in no orbital, as between the atoms. Most metals' empty p shells aren't projected on, so their neighbours' counts and shares take in part of that weight.", "The d shell of Lu is wide enough to take in part of the neighbours' states, so its weight in the filled states can be too high.", "r²SCAN puts Lu's filled 4f levels too high, so their centre is too shallow, and their share of the highest filled states can be too high.", "These states are calculated without spin–orbit coupling, which would split Lu 4f.", "The remaining notes are on the crystal's structure and ground state.", "The gap in r²SCAN+rVV10 is typically 20 to 30% too narrow, by our tests."], "structure": {"cell": {"a": 6.131, "b": 3.543, "c": 7.685, "beta": 95.65}, "sites": [["Lu", "2a", 0.2393, 0, 0.4121], ["N", "2a", 0.2781, 0.3493, 0.08], ["H", "2a", 0.0916, 0.0073, 0.7535], ["H", "2a", 0.3315, 0.4841, 0.6908], ["O", "2a", 0.017, 0.0103, 0.6366], ["O", "2a", 0.1455, 0.0866, 0.101], ["O", "2a", 0.311, 0.4693, 0.9369], ["O", "2a", 0.3763, 0.4934, 0.5739], ["O", "2a", 0.38, 0.4828, 0.2203]], "relaxed_in": "r²SCAN+rVV10", "starting_structure": "a guess, made by putting other elements into another crystal's structure, and relaxing or resizing it with learned potentials"}, "values": {"filled_shells": {"Lu 5d": {"electrons_per_atom": 1.2, "centre_eV": -3.07, "lower_mark_eV": -7.4, "upper_mark_eV": -0.7}, "Lu 4f": {"electrons_per_atom": 14.0, "centre_eV": -1.46, "lower_mark_eV": -1.9, "upper_mark_eV": -1.0}, "N 2p": {"electrons_per_atom": 1.8, "centre_eV": -7.71, "lower_mark_eV": -8.3, "upper_mark_eV": -6.8}, "H 1s": {"electrons_per_atom": 0.3, "centre_eV": -5.21, "lower_mark_eV": -7.1, "upper_mark_eV": -3.5}, "O 2p": {"electrons_per_atom": 4.7, "centre_eV": -2.73, "lower_mark_eV": -7.6, "upper_mark_eV": -0.4}}, "shares_within_0.3_eV_of_the_valence_band_top_percent": {"O 2p": 90, "Lu 4f": 7, "Lu 5d": 2, "the rest": 1}, "shares_within_0.3_eV_of_the_conduction_band_bottom_percent": {"O 2p": 55, "N 2p": 39, "Lu 5d": 3, "the rest": 3}, "shares_of_the_highest_filled_state_percent": {"O 2p": 92, "Lu 4f": 5, "Lu 5d": 1, "the rest": 1}, "shares_of_the_lowest_empty_state_percent": {"O 2p": 53, "N 2p": 39, "Lu 5d": 3, "H 1s": 1, "the rest": 4}}, "ground_state": {"method": "r²SCAN+rVV10", "program": "our DFT code", "energy_above_hull_meV_per_atom": 0, "magnetic_order": "none"}, "run_times": {"this_property": ["Our DFT code, r²SCAN+rVV10 single point with density of states (18 atoms, 112 k-points, 1,152-point k-mesh for the density of states): 59 s on 16 vCPUs (Intel Xeon)."]}}